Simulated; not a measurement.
{"series": "Single impacts of Ar at 50 eV on Si(111), with one CH₃ on each top Si atom, along the normal", "what_changes": "the aim", "about": "These values are gathered from the members' own records, and the series may have further members that aren't given here. A pair of members is compared in the methods that have both. The methods disagree on it if two put it in opposite orders, each by more than any stated margin, and it's otherwise too close to tell if one is within that margin. Signs are counted likewise. A percentage is null where the mean size is within the margin. Agreement between methods doesn't show that they're right.", "quantities": [{"quantity": "the projectile's greatest depth beneath the host's highest atom, in Å", "methods_and_checks": ["Each value is from one trajectory of a neutral atom into a slab at rest, by Born–Oppenheimer dynamics in VASP in the functional that is named. It hasn't been checked against measurements."], "members": [{"member": "a point 0.1 Å from the highest Si atom", "note": "Its own record lists a doubt.", "r²SCAN": 0.71}, {"member": "point 1 of an evenly scattered sequence", "note": "Its own record lists a doubt.", "r²SCAN": 4.8}]}, {"quantity": "the greatest kinetic energy of any of the slab's atoms, in eV", "methods_and_checks": ["Each value is from one trajectory of a neutral atom into a slab at rest, by Born–Oppenheimer dynamics in VASP in the functional that is named. It hasn't been checked against measurements."], "members": [{"member": "a point 0.1 Å from the highest Si atom", "note": "Its own record lists a doubt.", "r²SCAN": 15.07}, {"member": "point 1 of an evenly scattered sequence", "note": "Its own record lists a doubt.", "r²SCAN": 11.96}]}, {"quantity": "the potential energy at the step with the greatest force on the projectile, in eV", "methods_and_checks": ["Single points in VASP on structures from one r²SCAN trajectory for each member, counted from the slab at rest and the projectile far away. All the methods share those structures, and what an impact leaves is partly chance, so their agreement doesn't make a jump between members a trend. No such energy has been checked against a measurement."], "members": [{"member": "a point 0.1 Å from the highest Si atom", "note": "Its own record lists a doubt.", "r²SCAN": 12.91, "r²SCAN+rVV10": 12.77, "PBEsol": 12.02, "RPBE": 13.0}, {"member": "point 1 of an evenly scattered sequence", "note": "Its own record lists a doubt.", "r²SCAN": 28.33, "r²SCAN+rVV10": 28.05, "PBEsol": 26.28, "RPBE": 28.88}], "agreement": {"margin": 0.2, "all methods": {"on_each_member's_sign": {"agree": 2, "disagree": 0}, "on_each_pair's_order": {"agree": 1, "disagree": 0}}, "r²SCAN+rVV10 against r²SCAN": {"on_each_member's_sign": {"agree": 2, "disagree": 0}, "on_each_pair's_order": {"agree": 1, "disagree": 0}, "mean_difference": -0.21, "mean_absolute_difference_as_percent_of_the_mean_size": 1.0, "mean_absolute_difference_in_changes_between_members_as_percent_of_their_mean_size": 0.9}, "PBEsol against r²SCAN": {"on_each_member's_sign": {"agree": 2, "disagree": 0}, "on_each_pair's_order": {"agree": 1, "disagree": 0}, "mean_difference": -1.47, "mean_absolute_difference_as_percent_of_the_mean_size": 7.1, "mean_absolute_difference_in_changes_between_members_as_percent_of_their_mean_size": 7.5}, "RPBE against r²SCAN": {"on_each_member's_sign": {"agree": 2, "disagree": 0}, "on_each_pair's_order": {"agree": 1, "disagree": 0}, "mean_difference": 0.32, "mean_absolute_difference_as_percent_of_the_mean_size": 1.6, "mean_absolute_difference_in_changes_between_members_as_percent_of_their_mean_size": 3.0}}}]}